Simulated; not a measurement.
{"property": "nucleation of a metal on a surface: a small cluster, flat against heaped", "metal": "Cu", "atoms": 2, "substrate": "bare TiN(111), ending in Ti", "series": ["Cu clusters on bare TiN(111), ending in Ti, by the number of atoms", "Clusters of 2 atoms on bare TiN(111), ending in Ti, by the metal", "Clusters of 2 Cu atoms, by the substrate"], "slab": "The slab was cut from the bulk crystal, with 7 atomic layers, of which 4 are Ti. The lowest 3 are held at the bulk's places. A held layer of O covers its back. Its cell has 96 atoms. This slab's lowest state is magnetic in r²SCAN+rVV10, and more weakly so in RPBE, which wasn't checked against a measurement.", "method": "Plane-wave PAW DFT, with a dipole correction, a 3×3 k-mesh and 0.15 eV of Gaussian smearing, from which the energies are extrapolated to none. PBEsol (cutoff 510 eV) chose the structures. r²SCAN+rVV10 (570 eV) and RPBE (510 eV) relaxed those again wherever they give a value, with no wider search. All are on r²SCAN+rVV10's lattice. In the DFT code each final energy had a search for lower electronic states with collinear spins, which doesn't try every magnetic order. There is no spin–orbit, zero-point or thermal term, and no vibrations were calculated. The free atom is in each method's lowest state, which needn't be the real atom's.", "search": "The learned potentials PET-MAD-S v1.6.0 and PET-OMat-S v1.0.0 (with D3) and a third one relaxed 350 random, grown and altered starts, and any that split or came within 4.3 Å of its periodic image was dropped. PBEsol at 450 eV on a 2×2 k-mesh shifted off Γ began to relax 10 of their low structures, and went on with 4, of which 2 had the full settings. A potential also chose some of the relaxations' steps, but every structure here ends on DFT's own forces (at most 0.06 eV/Å, or 0.08 in the other relaxed methods).", "definitions": "A cluster is heaped if an atom sits on top of others, or stands over 1.2 Å above one and clearly further from the slab, so an upright one counts. Any other is called flat, and can be tilted, puckered or even three-dimensional. Either may be a saddle. One under which a bond of the slab has parted counts apart, as reacted. Reactions, alloying and defects weren't searched for. But for their difference, the energies are of the lower of flat and heaped, and a positive binding is a gain.", "known_errors": "This method missed our own marks against measurements. In r²SCAN+rVV10, dimers' binding on metals had a median error of 47% (0.09 eV; always guessing the measured median gives 34%), too strong in 6 of 14, with the right sign in 10 of 11 changes over 0.1 eV. Lone atoms' binding, nearly all on metals, had a median error of 26% (0.53 eV; always guessing the measured median gives 15%), too strong in 21 of 26, with the right sign in 48 of 62 changes over 0.1 eV. Whether the flat cluster of six is the lower gave the observed wetting in 50 of 59 pairs, and wrongly said 'wets' in 9 and 'does not wet' in 0, while guessing that metals alone are wetted gets 50. No nitride, silica or passivated face was among these. A search of twice the effort from another seed, on 25 random pairs of this sort, ended over 0.1 eV lower for 8 of 129 structures and as much higher for 1 (by at most 1.2 eV, or 11% of that one's binding against free atoms). It found 6 forms that the first hadn't, and missed 3. With a denser mesh (and a metal one layer thicker) or a wider sheet, the binding per atom of 12 clusters of four against free atoms moved by at most 0.09 eV (2%). Heaped less flat moved by at most 0.11 eV (10% of its mean size), but for one case whose new search missed the lowest heap, by 2.0 eV.", "doubts": ["Some of these results are doubtful; see the notes after them."], "energies_eV": {"binding per atom, against lone adatoms": {"PBEsol": 0.11, "r²SCAN+rVV10": 0.14, "RPBE": 0.07}, "binding of the last atom, against a lone adatom": {"PBEsol": 0.23, "r²SCAN+rVV10": 0.28, "RPBE": 0.14}, "energy per atom over the bulk metal": {"PBEsol": 0.12, "r²SCAN+rVV10": 0.18, "RPBE": -0.13}, "binding per atom, against free atoms": {"PBEsol": 3.96, "r²SCAN+rVV10": 3.96, "RPBE": 3.17}}, "agreement_on_the_sign": {"binding per atom, against lone adatoms": "all 3 methods agree"}, "forms_not_found": {"heaped": "Of the heaped structures that PBEsol followed, 2 became flat."}, "structures_in_PBEsol": {"surface_cell_ang": [[10.35, 0.0], [-5.17, 8.96]], "flat": {"shape": "a line", "raised_atoms": 0, "distances_between_neighbours_ang": [2.57], "each_atom's_nearest_in_the_slab_ang": ["Ti 2.46, Ti 2.58, Ti 2.66", "Ti 2.46, Ti 2.58, Ti 2.66"], "heights_over_the_clean_slab's_highest_atom_but_H_ang": [1.88, 1.88], "largest_move_of_a_slab_atom_but_H_ang": 0.04, "bader_charge_e": -1.25, "atoms'_Hirshfeld_moments_muB": [0.1, 0.1], "moment_of_the_cell_muB": 5.0, "work_function_eV": 4.33, "binding_within_the_cluster_lifted_off_and_frozen_eV": 2.03, "binding_of_that_frozen_cluster_to_the_slab_eV": 5.89, "distance_to_its_periodic_image_ang": 8.2, "atoms_from_its_middle_ang": ["Cu -1.11 -0.64 0.00", "Cu 1.11 0.64 0.00"], "nearest_slab_atoms_ang": ["Ti -0.42 0.72 -1.92", "Ti -0.42 -2.26 -1.88", "Ti 2.17 -0.77 -1.88", "Ti -2.99 -0.77 -1.88", "Ti 2.16 2.21 -1.88", "N 0.45 -0.78 -2.99"]}}, "lone_adatom": {"binding_against_the_free_atom_eV": {"PBEsol": 3.85, "r²SCAN+rVV10": 3.82, "RPBE": 3.1}, "in_PBEsol": {"each_atom's_nearest_in_the_slab_ang": ["Ti 2.54, Ti 2.54, Ti 2.55"], "heights_over_the_clean_slab's_highest_atom_but_H_ang": [1.86], "largest_move_of_a_slab_atom_but_H_ang": 0.01, "bader_charge_e": -0.66, "atoms'_Hirshfeld_moments_muB": [0.1], "moment_of_the_cell_muB": 5.9, "work_function_eV": 4.43}}, "free_atom's_unpaired_electrons": {"PBEsol": 1.0, "r²SCAN+rVV10": 1.0, "RPBE": 1.0}, "bulk_metal_cohesive_energy_eV": {"PBEsol": 4.08, "r²SCAN+rVV10": 4.14, "RPBE": 3.04}, "clean_slab_in_PBEsol": {"work_function_eV": 4.6}, "notes_on_the_results": {"doubts": ["The program questioned the state or energy of the lone adatom in PBEsol (unconfirmed_state), the flat cluster in PBEsol (unconfirmed_state), the flat cluster in r²SCAN+rVV10 (unconfirmed_state) and the flat cluster in RPBE (unconfirmed_state).", "The clean slab is magnetic in PBEsol, r²SCAN+rVV10 and RPBE, which may be an artefact, and the energies there include whatever of that magnetism the metal quenches."]}, "run_times": ["relaxations with a learned potential, and not DFT, 5 runs (97 to 98 atoms): 1 to 10 s each on one shared H100.", "search for a cluster's structures on the learned potential PET-MAD-S v1.6.0, 2 runs (97 to 98 atoms): 161 to 247 s each on 8 vCPUs (AMD EPYC).", "search for a cluster's structures on the learned potential PET-OMat-S v1.0.0, 2 runs (97 to 98 atoms): 77 to 333 s each on 8 vCPUs (AMD EPYC, Intel Xeon).", "PBEsol points of a first look at a cluster, in the DFT code, 5 runs (97 to 98 atoms): 69 to 114 s each on 16 vCPUs (AMD EPYC).", "PBEsol points of a first look at a cluster (first steps chosen on PET-MAD-S v1.6.0, corrected to them), in the DFT code, 4 runs (97 to 98 atoms): 69 to 84 s each on 16 vCPUs (AMD EPYC).", "PBEsol points of a first look at a cluster (first steps chosen on PET-OMat-S v1.0.0, corrected to them), in the DFT code, 9 runs (97 to 98 atoms): 68 to 96 s each on 16 vCPUs (AMD EPYC).", "PBEsol points that relax a cluster, in the DFT code (98 atoms): 63 s on 16 vCPUs (AMD EPYC).", "PBEsol points that relax a cluster (first steps chosen on PET-OMat-S v1.0.0, corrected to them), in the DFT code, 2 runs (97 to 98 atoms): 113 to 195 s each on 16 vCPUs (AMD EPYC).", "PBEsol points that relax a cluster, with the search for lower states (first steps chosen on PET-MAD-S v1.6.0, corrected to them), in the DFT code, 2 runs (98 atoms): 386 to 566 s each on 32 vCPUs (AMD EPYC).", "r²SCAN+rVV10 points that relax a cluster, with the search for lower states (first steps chosen on PET-MAD-S v1.6.0, corrected to them), in the DFT code (98 atoms): 947 s on 32 vCPUs (AMD EPYC).", "RPBE points that relax a cluster, with the search for lower states (first steps chosen on PET-MAD-S v1.6.0, corrected to them), in the DFT code (98 atoms): 395 s on 32 vCPUs (AMD EPYC).", "PBEsol single points of a cluster lifted off its slab, with the search for lower states, in the DFT code (2 atoms): 10 s on 8 vCPUs (AMD EPYC).", "r²SCAN+rVV10 relaxation of a clean slab (96 atoms): 1,530 s on 16 vCPUs (AMD EPYC).", "PBEsol relaxation of a clean slab, 2 runs (96 atoms): 63 to 603 s each on 16 vCPUs (AMD EPYC).", "test of whether clusters break a slab's bonds, on the learned potential PET-MAD-S v1.6.0 (100 atoms): 154 s on 4 vCPUs (AMD EPYC).", "test of whether clusters break a slab's bonds, on the learned potential PET-OMat-S v1.0.0 (100 atoms): 163 s on 4 vCPUs (AMD EPYC).", "drawing of a cluster's random starts, 14 runs (97 to 102 atoms): 2 to 3 s each on 4 vCPUs (AMD EPYC).", "PBEsol points that relax a cluster (first steps chosen on PET-MAD-S v1.6.0, corrected to them), in the DFT code (97 atoms): 49 s on 16 vCPUs (AMD EPYC).", "PBEsol points that relax a cluster, with the search for lower states (first steps chosen on PET-OMat-S v1.0.0, corrected to them), in the DFT code, 2 runs (97 atoms): 357 to 412 s each on 32 vCPUs (AMD EPYC).", "r²SCAN+rVV10 points that relax a cluster, with the search for lower states (first steps chosen on PET-OMat-S v1.0.0, corrected to them), in the DFT code (97 atoms): 563 s on 32 vCPUs (AMD EPYC).", "RPBE relaxation of a clean slab, 2 runs (96 atoms): 60 to 536 s each on 16 vCPUs (AMD EPYC).", "RPBE points that relax a cluster, with the search for lower states (first steps chosen on PET-OMat-S v1.0.0, corrected to them), in the DFT code (97 atoms): 437 s on 32 vCPUs (AMD EPYC).", "PBEsol single point of a clean slab, with the search for lower states, in the DFT code (96 atoms): 667 s on 16 vCPUs (AMD EPYC).", "PBEsol states of a free atom in the DFT code (1 atoms): 11 s on 8 vCPUs (AMD EPYC).", "PBEsol relaxation of a bulk metal in the DFT code (1 atoms): 8 s on 8 vCPUs (AMD EPYC).", "r²SCAN+rVV10 single point of a clean slab, with the search for lower states, in the DFT code (96 atoms): 1,490 s on 16 vCPUs (AMD EPYC).", "r²SCAN+rVV10 states of a free atom in the DFT code (1 atoms): 40 s on 8 vCPUs (AMD EPYC).", "r²SCAN+rVV10 relaxation of a bulk metal in the DFT code (1 atoms): 10 s on 8 vCPUs (AMD EPYC).", "RPBE single point of a clean slab, with the search for lower states, in the DFT code (96 atoms): 552 s on 16 vCPUs (AMD EPYC).", "RPBE states of a free atom in the DFT code (1 atoms): 12 s on 8 vCPUs (AMD EPYC).", "RPBE relaxation of a bulk metal in the DFT code (1 atoms): 8 s on 8 vCPUs (AMD EPYC)."]}